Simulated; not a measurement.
{"formula": "Lu4Zr3O12", "space_group": "P1", "property": "surface energy and band edges", "of": {"face": "(3 1 0)", "terminations": ["ZrO3, with Lu3Zr2O6 at 0.27 Å beneath it as cut", "LuO3, with Lu3Zr2O6 at 0.29 Å beneath it as cut"]}, "method": {"name": "r²SCAN on a slab", "program": "dft"}, "notes": ["The cut breaks 11.4 Lu–O (2.16 to 2.53 Å) and 6.8 Zr–O (2.08 to 2.23 Å) bonds per nm², for the two new faces together.", "The slab's two sides differ, so its energy and stress are their means, and any pair of numbers is in the order of the terminations.", "The slab is bare and stoichiometric. A learned potential (PET-OMat) chose its cut.", "The remaining notes are on the crystal's structure and ground state.", "The gap in r²SCAN is typically 20 to 30% too narrow, by our tests."], "caution": "Some of these results are doubtful; see the notes after them.", "values": {"mean_surface_energy_J_per_m2": null, "ionisation_energy_eV": null, "electron_affinity_eV": null}, "structure": {"cell": {"a": 6.299, "b": 6.316, "c": 6.323, "alpha": 99.11, "beta": 99.59, "gamma": 99.35}, "sites": [["Lu", "1a", 0, 0, 0], ["Lu", "1a", 0.0888, 0.5499, 0.2497], ["Lu", "1a", 0.5334, 0.2961, 0.1751], ["Lu", "1a", 0.7014, 0.8251, 0.469], ["Zr", "1a", 0.2505, 0.0791, 0.5487], ["Zr", "1a", 0.3924, 0.6916, 0.8607], ["Zr", "1a", 0.7807, 0.3843, 0.7216], ["O", "1a", 0.0733, 0.5954, 0.9026], ["O", "1a", 0.2138, 0.256, 0.2942], ["O", "1a", 0.3155, 0.7618, 0.544], ["O", "1a", 0.3358, 0.0069, 0.9359], ["O", "1a", 0.4482, 0.3698, 0.7642], ["O", "1a", 0.4697, 0.6304, 0.1752], ["O", "1a", 0.5707, 0.1211, 0.4586], ["O", "1a", 0.7136, 0.7542, 0.8036], ["O", "1a", 0.817, 0.5025, 0.442], ["O", "1a", 0.8163, 0.2733, 0.0268], ["O", "1a", 0.9744, 0.125, 0.6782], ["O", "1a", 0.9806, 0.8699, 0.2945]], "relaxed_in": "r²SCAN", "starting_structure": "a guess, made by putting other elements into another crystal's structure, and relaxing or resizing it with learned potentials", "slab": {"atoms": 171, "thickness_A": 16.4, "surface_cell": {"a": 6.32, "b": 20.92, "gamma": 84.7}}}, "ground_state": {"method": "r²SCAN", "program": "dft", "energy_above_hull_meV_per_atom": 0, "magnetic_order": "none"}, "notes_on_the_results": {"notes": ["As cut, the slab has an electric field inside, from a polar cut or from charge that passes between its sides, and it wasn't relaxed. Another termination of this face needn't have one. Such a field tilts a slab's levels, and makes its energy depend on its thickness. So its figures are unreliable, and none is given as a value."], "on_the_method": {"known_error": "None applies, since it gives no value."}}, "run_times": {"this_property": ["The learned potential PET-OMat, first guess at the structure, which DFT may not use (19 atoms): 8 s on 4 vCPUs (Intel Xeon).", "The learned potential PET-OMat, screening and relaxations of candidate slabs, 6 runs (at most 128 atoms): from 67 s (1 face) to 10 min (22 faces) on 16 vCPUs, summing to 18 min.", "r²SCAN single point, 14 runs: from 8 s (19 atoms, 84 k-points) to 7.1 min (171 atoms, 6 k-points, cell with vacuum) on 16 vCPUs, summing to 31 min.", "r²SCAN single point (19 atoms, 56 k-points): 26 s on 4 vCPUs (Intel Xeon).", "r²SCAN relaxation in a fixed cell, 2 runs (4 k-points, cell with vacuum): 3.6 min (171 atoms, 7 steps) and 4.4 min (114 atoms, 6 steps) on 16 vCPUs.", "r²SCAN single point with band energies (171 atoms, 6 k-points, bands at 17 k-points, cell with vacuum): 9.4 min on 16 vCPUs (Intel Xeon).", "r²SCAN single point with band energies, 2 runs (19 atoms, bands at 1 k-point): 11 s (3×3×3 k-mesh) and 14 s (36 k-points) on 4 vCPUs (AMD EPYC).", "HSE06 single point with band energies (19 atoms, 3×3×3 k-mesh, bands at 9 k-points): 55 s on 16 vCPUs (Intel Xeon).", "HSE06 single point (114 atoms, 2 k-points, cell with vacuum): 2.2 min on 16 vCPUs (AMD EPYC).", "Together these used 19 vCPU-hours.", "These runs were for 6 cuts of its faces together."]}}